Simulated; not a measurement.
{"reaction": "RuO4 + B(OH)(OSiH3)2 → RuO3(OB(OSiH3)2)(OH)", "site": "B(OH)(OSiH3)2 stands for boron's hydroxyl. The surface is silica.", "what": "Addition across Ru=O. It breaks H–O, and makes Ru–O and H–O.", "about": "In area-selective deposition, unwanted growth often starts at a few sites or flaws of the surface that should stay bare. This is one first reaction at such a site, of a precursor, a fragment of one, an inhibitor, a co-reactant or a by-product. The second reactant is a small molecule that stands for one site of a surface, and its other groups only cap the bonds that would go on into the solid. It's free in the gas, so it lacks the solid's stiffness, crowding and neighbouring sites, and a cap that bends round and binds can set a value or a trend. Each molecule is taken as a monomer, though some dimerise, as many of Al's do. The entropies and rates are those of two free molecules, so they don't give a chance of sticking to a surface. The reaction was listed by rule, so the same pair may react faster in another way, and its molecules may never have been made. A complex may be held by a cap, and needn't be the lowest. Formulas show which atoms were joined at the start, and no multiple bonds.", "method": {"program": "PySCF 2.15.1, in Gaussian basis sets with density fitting. Elements beyond Kr have scalar-relativistic core potentials, and lighter ones no relativity.", "search": "The learned potential OrbMol-v2 searched each molecule's shapes, conformers and spins. It sought the path from random guesses with the bonds half made, and by drawing the free molecules together, and followed each saddle down on both sides. Isomers of one complex are taken to interconvert freely.", "structures": "The lowest few forms of each molecule and the lowest path's saddles were relaxed in ωB97X-D3(BJ), in def2-TZVP with def2-SVP on C and H. So were that path's intermediates, and the reactants' complex and the deepest one where the potential binds them by over 34 kJ/mol, in one whole spin. That functional also gave the harmonic vibrations (by finite differences), the dipoles, the Mayer bond orders and the Hirshfeld charges, whose free atoms are spherical, spin-restricted Hartree–Fock ones.", "energies": "Single points on those structures in def2-TZVPD, with no counterpoise correction. ωB97M-V is the main method, and each molecule has the spin that is lowest in it. Open shells are unrestricted, and so is a singlet saddle, pair's complex or molecule with a partly filled d shell, where ωB97X-D3(BJ) finds that lower. Those states were tested for stability only in that functional, from which the others start. The d⁰ molecules of Cr, Ru and Os were tested too, unless a doubt says otherwise, but are taken as open shells only where all four functionals prefer that by 8 kJ/mol or more, since exact exchange favours it. Other singlet molecules are restricted and untested. r²SCAN has no exact exchange, and usually puts barriers too low. Spin–orbit coupling is left out, but for the levels of free O, OH and halogen atoms, which are from separate first-order PBE0 runs in our DFT code.", "thermal_terms": "Ideal gases at 1 bar, of rigid rotors with unscaled harmonic vibrations, each in one conformer. The entropy of modes under about 100 cm⁻¹ is damped by Grimme's formula. All the methods share these terms.", "rates": "Transition-state theory from the free reactants over each saddle, with Eckart's tunnelling. That is in series with their meeting, as hard spheres 5 Å across, and with the products' parting, by detailed balance with such a meeting (or for a single product, with its falling apart at kT/h). They're forward rates, in the limit of high pressure, with any complex in a steady state. An error of 10 kJ/mol changes one eightfold at 300 °C. The shared entropies' error can be tenfold too, and isn't in the spread."}, "known_errors": ["Against measurements on small molecules, ωB97M-V missed three of our five marks. Its reaction enthalpies are off by 7 kJ/mol on average (8%) in 27 cases with no transition metal, which passed, and by 20 (24%) in 14 with one, which missed. Its 16 rates of abstraction are off threefold on average, which passed. Its 12 other rates are off twentyfold, and their changes between like cases by 106%, which missed. The worst are its only two of transition metals: Ti(NMe2)4 with NH3 is ten million times too slow, for no known reason, and Fe(CO)4 with H2, which changes spin, 20,000 times too fast. Its 20 activation energies are off by 7 kJ/mol (42%), which missed. In that order CCSD(T), which lacks that Ti case, is off by 6%, 16%, elevenfold, eightfold and 21%. Four more cases have no calculated rate. Nearly all the rates are of silanes and germanes, and none is of Mo, W, Ru, Rh or Ir, nor of an exchange between centres, a silylation, an addition to an oxo or a transfer of O.", "In 47 random cases with a rate, most of them small, a separate search from other random starts gave one over ten times higher in 1 (2%), by 300,000 times, and over ten times lower in 2.", "DFT refines only the potential's lowest saddle for a stage, unless that fails. ", "No site's model was checked against a measurement on a surface. So a small difference between two sites may be chance."], "molecules": {"RuO4": {"spin": "singlet", "charges_e": ["Ru +1.07"], "dipole_D": 0.0, "symmetry_number": 12}, "B(OH)(OSiH3)2": {"spin": "singlet", "reacting_bonds": ["H–O 0.96 Å, order 0.91"], "dipole_D": 0.68, "symmetry_number": 1}, "RuO3(OB(OSiH3)2)(OH)": {"spin": "singlet", "reacting_bonds": ["Ru–O 1.99 Å, order 0.66", "H–O 0.97 Å, order 0.93"], "charges_e": ["Ru +1.07"], "dipole_D": 0.89, "symmetry_number": 1}}, "the_parted_bond_in_the_product": "H–O 1.97 Å, order 0.00", "reaction_enthalpy_at_298_K_kJ_mol": {"ωB97M-V": 112.9, "PW6B95-D3(BJ)": 110.7, "PBE0-D3(BJ)": 110.3, "r²SCAN-D4": 95.4, "range": "17.5 kJ/mol, 16% of their mean size", "signs": "agree"}, "of_which_zero_point_kJ_mol": 3.9, "reaction_entropy_at_298_K_J_mol_K": -156.9, "ωB97M-V_reaction_free_energy_at_1_bar_kJ_mol": {"100 °C": 172.4, "200 °C": 189.4, "300 °C": 206.4, "400 °C": 223.3}, "paths": [{"whole_spin": "singlet", "tries": 176, "path": "The lowest found. A lower one may exist.", "stages": [{"saddle_between": "the reactants' complex and the product, by descents on the potential, whose saddle is like this one", "imaginary_mode_cm-1": "1027i", "enthalpy_over_the_free_reactants_at_298_K_kJ_mol": {"ωB97M-V": 125.6, "PW6B95-D3(BJ)": 123.8, "PBE0-D3(BJ)": 118.0, "r²SCAN-D4": 102.8, "range": "22.8 kJ/mol, 19% of their mean size", "signs": "agree"}, "of_which_zero_point_kJ_mol": -8.7, "entropy_at_298_K_J_mol_K": -159.1, "parting": ["H–O 1.29 Å, order 0.33"], "forming": ["Ru–O 2.22 Å, order 0.45", "H–O 1.14 Å, order 0.61"], "charge_on_the_first_reactants_atoms_e": 0.15, "structure_Å": "Ru 0.00 0.00 0.00; O -0.22 1.43 0.81; O -0.86 -1.12 0.84; O -0.66 0.56 -1.56; O 1.62 -0.30 0.07; O 0.01 -1.56 -1.58; H -0.47 -0.45 -2.03; B 0.53 -2.81 -1.68; O 1.12 -3.38 -0.58; Si 1.80 -4.89 -0.49; H 2.31 -5.03 0.89; H 0.79 -5.94 -0.76; H 2.92 -5.02 -1.45; O 0.45 -3.52 -2.85; Si -0.24 -3.05 -4.28; H 0.37 -1.78 -4.76; H 0.00 -4.13 -5.26; H -1.70 -2.85 -4.10"}]}], "rates": {"°C": [100, 200, 300, 400], "log10_rate_constant_cm3_per_molecule_and_s": {"ωB97M-V": [-32.2, -28.5, -26.1, -24.4], "PW6B95-D3(BJ)": [-32.0, -28.3, -26.0, -24.3], "PBE0-D3(BJ)": [-31.2, -27.8, -25.5, -23.9], "r²SCAN-D4": [-29.1, -26.1, -24.1, -22.7], "range": [3.1, 2.4, 2.0, 1.7]}, "ωB97M-V_log10_chance_per_collision": [-22.6, -19.0, -16.6, -15.0], "ωB97M-V_limited_at_300_°C_by": "a saddle", "ωB97M-V_tunnelling_factor_at_the_highest_saddle": [1.8, 1.5, 1.3, 1.2]}, "doubts": ["Some of these results are doubtful; see the notes after them."], "notes_on_the_results": {"doubts": ["In ωB97X-D3(BJ) RuO3(OB(OSiH3)2)(OH) has a singlet form at least 100 kJ/mol lower, in which a new O–O bond has formed, so it may not last.", "RuO3(OB(OSiH3)2)(OH) also has a triplet, whose energy over the closed shell in kJ/mol is -19 in ωB97M-V, -3 in PW6B95-D3(BJ), -1 in PBE0-D3(BJ), +43 in r²SCAN-D4. Exact exchange favours such states, and the functionals don't all clearly prefer it, so every method's values are for the closed shell."]}, "run_times": ["search over shapes, conformers and spins, with the learned potential OrbMol-v2, 3 runs (5 to 18 atoms): 20 to 147 s each on 4 vCPUs (AMD EPYC, Intel Xeon).", "ωB97X-D3(BJ) relaxations and vibrations, and single points in four functionals, in PySCF, 3 runs (5 to 13 atoms): 175 to 1,691 s each on 8 vCPUs (AMD EPYC).", "ωB97X-D3(BJ) relaxations and vibrations, and single points in four functionals, in PySCF, 4 runs (18 atoms): 4,168 to 11,163 s each on 16 vCPUs (AMD EPYC, Intel Xeon).", "search for a reaction's path, with the learned potential OrbMol-v2, 2 runs (18 atoms): 267 to 275 s each on 16 vCPUs (Intel Xeon).", "ωB97X-D3(BJ) saddle search and vibrations, and single points in four functionals, in PySCF (18 atoms): 2,329 s on 16 vCPUs (AMD EPYC)."]}